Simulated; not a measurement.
{"formula": "Fr2Cu2VTe4", "space_group": "C222", "property": "magnetic ground state among collinear orders", "method": {"name": "r²SCAN+rVV10", "program": "dft", "known_error": "On metals of V to Ni other than oxides and halides in our tests, it told rightly whether a magnet has a net moment or is an antiferromagnet in 82 of 96, made strong magnets' net moments 14% too large on average, and gave moments to 13 of 22 that have no magnetic order."}, "notes": ["The moments are spins alone, and a site's is that within a sphere whose radius is about 0.4 of its atom's shortest bond.", "A label such as Cu1 counts that element's sites, in the structure's order.", "The values with spin–orbit coupling rest on a further run, with no atom moved and the spins started along c. All the others leave it out.", "The polarisation is averaged over about 0.1 eV.", "Nearly all the compounds of Fr from which the hull is built are copies of like elements' compounds, so a missing competing phase is likelier than usual.", "r²SCAN+rVV10 can give a metal moments that are too large, or that the real one lacks, and can choose the wrong order."], "caution": "Some of these results are doubtful; see the notes after them.", "structure": {"cell": {"a": 6.201, "b": 15.248, "c": 6.2}, "sites": [["Fr", "4k", 0.25, 0.25, 0.2549], ["Cu", "2a", 0, 0, 0], ["Cu", "2c", 0.5, 0, 0.5], ["V", "2b", 0, 0.5, 0], ["Te", "8l", 0.247, 0.4076, 0.7538]], "relaxed_in": "r²SCAN+rVV10", "starting_structure": "a guess, made by putting other elements into another crystal's structure, with its cell estimated from like compounds, by learned potentials and a fit to DFT's volumes"}, "values": {"magnetic_order": "ferromagnetic", "kind_of_order_is_decided_in_this_method": false, "net_moment_μB_per_formula_unit": 1.0, "magnetisation_T": 0.04, "site_moments_μB": {"Cu1": -0.06, "Cu2": -0.06, "V": 1.44, "Te": -0.06}, "spin_polarisation_at_fermi_level_percent": 100, "whole_band_gap_of_the_insulating_spin_eV": 1.35, "with_spin_orbit": {"sizes_of_spin_moments_μB": {"V": 1.45}, "net_spin_moment_μB_per_formula_unit": 1.02}, "without_it_on_the_same_k_points": {"sizes_of_spin_moments_μB": {"V": 1.44}, "net_spin_moment_μB_per_formula_unit": 1.0}, "list_of_orders": [{"order": "parallel spins", "energy_meV_per_magnetic_atom": 0}, {"order": "spins opposed in none of the V–V pairs at 6.20 Å and half at 8.23 Å", "energy_meV_per_magnetic_atom": 0.5}, {"order": "spins opposed in none of the V–V pairs at 6.20 Å and all at 8.23 Å", "energy_meV_per_magnetic_atom": 0.8}, {"order": "spins opposed in half of the V–V pairs at 6.20 Å and none at 8.23 Å", "energy_meV_per_magnetic_atom": 52}, {"order": "spins opposed in all of the V–V pairs at 6.20 Å and half at 8.23 Å", "energy_meV_per_magnetic_atom": 59}]}, "ground_state": {"method": "r²SCAN+rVV10", "program": "dft", "energy_above_hull_meV_per_atom": 0}, "notes_on_the_results": {"notes": ["By their coarse meshes of k-points, the list's energies can be several meV off.", "The magnetic order is undecided, since the lowest states are too close to rank with confidence. One of them has opposed spins and no net moment, and the values are for another.", "This is the lowest state found from eight collinear starts. The list's distances and energies, per V, are from rougher runs with fewer k-points, on the structure relaxed from parallel spins. With the full k-points, and relaxed only where that promised a gain, the best other state of short period (spins opposed in none of the pairs at 6.20 Å and all at 8.23 Å) lies 2.5 meV per V higher. An order that turns over less often, as with two layers up and two down, or unevenly, as with one spin in four, lies closer to parallel spins, at +1.3 meV per V with the full k-points, but isn't counted as the best other state. The list leaves out further states, from +58 up.", "It is a half-metal, with its gap in the minority spin."]}}